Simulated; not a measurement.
{"series": "Ni clusters on monolayer WS₂", "what_changes": "the number of atoms", "about": "These values are gathered from the members' own records, and the series may have further members that aren't given here. A pair of members is compared in the methods that have both. The methods disagree on it if two put it in opposite orders, each by more than any stated margin, and it's otherwise too close to tell if one is within that margin. Signs are counted likewise. A percentage is null where the mean size is within the margin. Agreement between methods doesn't show that they're right.", "quantities": [{"quantity": "heaped less flat, for the whole cluster (positive if flat is lower), in eV", "methods_and_checks": ["Slab DFT in our DFT code, on the lowest flat and heaped clusters that a search with learned potentials and DFT found. Each semilocal method relaxed those, and any hybrid's or VASP's values are single points. A positive binding is a gain. One that breaks or much stretches a bond of the slab counts as reacted, and is used only where no other was found, or where most clusters react. A cluster is heaped if an atom sits on top of others, or stands over 1.2 Å above one and clearly further from the slab, so an upright one counts. Any other is called flat, and can be tilted, puckered or even three-dimensional. Either may be a saddle. This method missed our own marks against measurements. In r²SCAN+rVV10, dimers' binding on metals had a median error of 47% (0.09 eV; always guessing the measured median gives 34%), too strong in 6 of 14, with the right sign in 10 of 11 changes over 0.1 eV. Lone atoms' binding, nearly all on metals, had a median error of 26% (0.53 eV; always guessing the measured median gives 15%), too strong in 21 of 26, with the right sign in 48 of 62 changes over 0.1 eV. Whether the flat cluster of six is the lower gave the observed wetting in 50 of 59 pairs, and wrongly said 'wets' in 9 and 'does not wet' in 0, while guessing that metals alone are wetted gets 50. No nitride, silica or passivated face was among these. The search can miss a form's lowest cluster, and the slab, its mesh or a sheet's cell can be too small. A search of twice the effort from another seed, on 25 random pairs whose surface mostly stays intact, ended over 0.1 eV lower for 8 of 129 structures and as much higher for 1 (by at most 1.2 eV, or 11% of that one's binding against free atoms). It found 6 forms that the first hadn't, and missed 3. With a denser mesh (and a metal one layer thicker) or a wider sheet, the binding per atom of 12 clusters of four against free atoms moved by at most 0.09 eV (2%). Heaped less flat moved by at most 0.11 eV (10% of its mean size), but for one case whose new search missed the lowest heap, by 2.0 eV."], "members": [{"member": "2 atoms", "note": "Its own record lists doubts.", "r²SCAN+rVV10": 1.39, "PBEsol": 2.23, "rev-vdW-DF2": 1.68, "HSE06+D3(BJ)": 0.89}, {"member": "3 atoms", "note": "Its own record lists doubts.", "r²SCAN+rVV10": 0.88, "PBEsol": 1.44, "rev-vdW-DF2": 1.02}, {"member": "4 atoms", "note": "Its own record lists doubts.", "r²SCAN+rVV10": 0.29, "PBEsol": 0.52, "rev-vdW-DF2": 0.24, "HSE06+D3(BJ)": -0.13}, {"member": "5 atoms", "note": "Its own record lists doubts.", "r²SCAN+rVV10": 0.37, "PBEsol": 0.56, "rev-vdW-DF2": 0.28}, {"member": "6 atoms", "note": "Its own record lists doubts.", "r²SCAN+rVV10": 0.23, "PBEsol": 1.32, "rev-vdW-DF2": 0.48, "HSE06+D3(BJ)": -0.12}], "agreement": {"margin": 0.05, "all methods": {"on_each_member's_sign": {"agree": 3, "disagree": 2}, "on_each_pair's_order": {"agree": 7, "disagree": 2, "too_close_to_tell": 1}}, "PBEsol against r²SCAN+rVV10": {"on_each_member's_sign": {"agree": 5, "disagree": 0}, "on_each_pair's_order": {"agree": 7, "disagree": 2, "too_close_to_tell": 1}, "mean_difference": 0.582, "mean_absolute_difference_as_percent_of_the_mean_size": 92.1, "mean_absolute_difference_in_changes_between_members_as_percent_of_their_mean_size": 82.8}, "rev-vdW-DF2 against r²SCAN+rVV10": {"on_each_member's_sign": {"agree": 5, "disagree": 0}, "on_each_pair's_order": {"agree": 7, "disagree": 2, "too_close_to_tell": 1}, "mean_difference": 0.108, "mean_absolute_difference_as_percent_of_the_mean_size": 25.9, "mean_absolute_difference_in_changes_between_members_as_percent_of_their_mean_size": 36.4}, "HSE06+D3(BJ) against r²SCAN+rVV10": {"on_each_member's_sign": {"agree": 1, "disagree": 2}, "on_each_pair's_order": {"agree": 2, "disagree": 0, "too_close_to_tell": 1}, "mean_difference": -0.423, "mean_absolute_difference_as_percent_of_the_mean_size": 66.5, "mean_absolute_difference_in_changes_between_members_as_percent_of_their_mean_size": 12.9}}}, {"quantity": "binding of the last atom, against a lone adatom, in eV", "methods_and_checks": ["Slab DFT in our DFT code, on the lowest flat and heaped clusters that a search with learned potentials and DFT found. Each semilocal method relaxed those, and any hybrid's or VASP's values are single points. A positive binding is a gain. One that breaks or much stretches a bond of the slab counts as reacted, and is used only where no other was found, or where most clusters react. A cluster is heaped if an atom sits on top of others, or stands over 1.2 Å above one and clearly further from the slab, so an upright one counts. Any other is called flat, and can be tilted, puckered or even three-dimensional. Either may be a saddle. This method missed our own marks against measurements. In r²SCAN+rVV10, dimers' binding on metals had a median error of 47% (0.09 eV; always guessing the measured median gives 34%), too strong in 6 of 14, with the right sign in 10 of 11 changes over 0.1 eV. Lone atoms' binding, nearly all on metals, had a median error of 26% (0.53 eV; always guessing the measured median gives 15%), too strong in 21 of 26, with the right sign in 48 of 62 changes over 0.1 eV. Whether the flat cluster of six is the lower gave the observed wetting in 50 of 59 pairs, and wrongly said 'wets' in 9 and 'does not wet' in 0, while guessing that metals alone are wetted gets 50. No nitride, silica or passivated face was among these. The search can miss a form's lowest cluster, and the slab, its mesh or a sheet's cell can be too small. A search of twice the effort from another seed, on 25 random pairs whose surface mostly stays intact, ended over 0.1 eV lower for 8 of 129 structures and as much higher for 1 (by at most 1.2 eV, or 11% of that one's binding against free atoms). It found 6 forms that the first hadn't, and missed 3. With a denser mesh (and a metal one layer thicker) or a wider sheet, the binding per atom of 12 clusters of four against free atoms moved by at most 0.09 eV (2%). Heaped less flat moved by at most 0.11 eV (10% of its mean size), but for one case whose new search missed the lowest heap, by 2.0 eV."], "members": [{"member": "2 atoms", "note": "Its own record lists doubts.", "r²SCAN+rVV10": 0.09, "PBEsol": 0.1, "rev-vdW-DF2": 0.09, "HSE06+D3(BJ)": 0.03}, {"member": "3 atoms", "note": "Its own record lists doubts.", "r²SCAN+rVV10": 0.24, "PBEsol": 0.25, "rev-vdW-DF2": 0.22}, {"member": "4 atoms", "note": "Its own record lists doubts.", "r²SCAN+rVV10": 0.18, "PBEsol": 0.18, "rev-vdW-DF2": 0.17}, {"member": "5 atoms", "note": "Its own record lists doubts.", "r²SCAN+rVV10": 0.26, "PBEsol": 0.27, "rev-vdW-DF2": 0.24}, {"member": "6 atoms", "note": "Its own record lists doubts.", "r²SCAN+rVV10": 0.18, "PBEsol": 0.17, "rev-vdW-DF2": 0.16}], "agreement": {"margin": 0.05, "all methods": {"on_each_member's_sign": {"agree": 4, "disagree": 0, "too_close_to_tell": 1}, "on_each_pair's_order": {"agree": 7, "disagree": 0, "too_close_to_tell": 3}}, "PBEsol against r²SCAN+rVV10": {"on_each_member's_sign": {"agree": 5, "disagree": 0}, "on_each_pair's_order": {"agree": 8, "disagree": 0, "too_close_to_tell": 2}, "mean_difference": 0.004, "mean_absolute_difference_as_percent_of_the_mean_size": 4.2, "mean_absolute_difference_in_changes_between_members_as_percent_of_their_mean_size": 12.5}, "rev-vdW-DF2 against r²SCAN+rVV10": {"on_each_member's_sign": {"agree": 5, "disagree": 0}, "on_each_pair's_order": {"agree": 7, "disagree": 0, "too_close_to_tell": 3}, "mean_difference": -0.014, "mean_absolute_difference_as_percent_of_the_mean_size": 7.4, "mean_absolute_difference_in_changes_between_members_as_percent_of_their_mean_size": 12.5}}}, {"quantity": "energy per atom over the bulk metal, in eV", "methods_and_checks": ["Slab DFT in our DFT code, on the lowest flat and heaped clusters that a search with learned potentials and DFT found. Each semilocal method relaxed those, and any hybrid's or VASP's values are single points. A positive binding is a gain. One that breaks or much stretches a bond of the slab counts as reacted, and is used only where no other was found, or where most clusters react. A cluster is heaped if an atom sits on top of others, or stands over 1.2 Å above one and clearly further from the slab, so an upright one counts. Any other is called flat, and can be tilted, puckered or even three-dimensional. Either may be a saddle. This method missed our own marks against measurements. In r²SCAN+rVV10, dimers' binding on metals had a median error of 47% (0.09 eV; always guessing the measured median gives 34%), too strong in 6 of 14, with the right sign in 10 of 11 changes over 0.1 eV. Lone atoms' binding, nearly all on metals, had a median error of 26% (0.53 eV; always guessing the measured median gives 15%), too strong in 21 of 26, with the right sign in 48 of 62 changes over 0.1 eV. Whether the flat cluster of six is the lower gave the observed wetting in 50 of 59 pairs, and wrongly said 'wets' in 9 and 'does not wet' in 0, while guessing that metals alone are wetted gets 50. No nitride, silica or passivated face was among these. The search can miss a form's lowest cluster, and the slab, its mesh or a sheet's cell can be too small. A search of twice the effort from another seed, on 25 random pairs whose surface mostly stays intact, ended over 0.1 eV lower for 8 of 129 structures and as much higher for 1 (by at most 1.2 eV, or 11% of that one's binding against free atoms). It found 6 forms that the first hadn't, and missed 3. With a denser mesh (and a metal one layer thicker) or a wider sheet, the binding per atom of 12 clusters of four against free atoms moved by at most 0.09 eV (2%). Heaped less flat moved by at most 0.11 eV (10% of its mean size), but for one case whose new search missed the lowest heap, by 2.0 eV."], "members": [{"member": "2 atoms", "note": "Its own record lists doubts.", "r²SCAN+rVV10": 1.81, "PBEsol": 1.61, "rev-vdW-DF2": 1.66}, {"member": "3 atoms", "note": "Its own record lists doubts.", "r²SCAN+rVV10": 1.75, "PBEsol": 1.54, "rev-vdW-DF2": 1.6}, {"member": "4 atoms", "note": "Its own record lists doubts.", "r²SCAN+rVV10": 1.73, "PBEsol": 1.52, "rev-vdW-DF2": 1.59}, {"member": "5 atoms", "note": "Its own record lists doubts.", "r²SCAN+rVV10": 1.7, "PBEsol": 1.5, "rev-vdW-DF2": 1.56}, {"member": "6 atoms", "note": "Its own record lists doubts.", "r²SCAN+rVV10": 1.7, "PBEsol": 1.49, "rev-vdW-DF2": 1.56}], "agreement": {"margin": 0.04, "all methods": {"on_each_member's_sign": {"agree": 5, "disagree": 0}, "on_each_pair's_order": {"agree": 4, "disagree": 0, "too_close_to_tell": 6}}, "PBEsol against r²SCAN+rVV10": {"on_each_member's_sign": {"agree": 5, "disagree": 0}, "on_each_pair's_order": {"agree": 5, "disagree": 0, "too_close_to_tell": 5}, "mean_difference": -0.206, "mean_absolute_difference_as_percent_of_the_mean_size": 11.9, "mean_absolute_difference_in_changes_between_members_as_percent_of_their_mean_size": 11.1}, "rev-vdW-DF2 against r²SCAN+rVV10": {"on_each_member's_sign": {"agree": 5, "disagree": 0}, "on_each_pair's_order": {"agree": 4, "disagree": 0, "too_close_to_tell": 6}, "mean_difference": -0.144, "mean_absolute_difference_as_percent_of_the_mean_size": 8.3, "mean_absolute_difference_in_changes_between_members_as_percent_of_their_mean_size": 11.1}}}]}